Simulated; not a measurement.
{"material": "P6₃/mmc Nd(0001) on R-3m GeSb₂Te₄(0001)", "family": "metals on semiconductors and insulators", "design": {"substrate": "GeSb2Te4", "film": "Nd", "fit": 1}, "method": "One abrupt interface between two stoichiometric slabs in vacuum, at 0 K, with the film strained to the substrate. Indices are on the axes of each space group's standard setting. Each crystal was relaxed beforehand in r²SCAN+rVV10 in VASP. The learned potential PET-MAD ranked its faces and endings, and with D3 chose the arrangement, and but for magnetic metals and some other magnets set the film's thinning and inner displacements and each slab's far face, which DFT holds as they are. r²SCAN+rVV10 in our DFT code (PAW, 480 eV, dipole correction) relaxed up to 6 Å on each side of the interface, and the same atoms of each slab alone, for up to three pairs of endings. The values are those of the pair with the highest work of separation less the cost of its two cuts, which is the potential's less what the bare slabs gain in DFT. Band edges are those of the unstrained bulk crystals in HSE06, plus any spin–orbit shift, lined up by the atoms' potentials in each slab's middle, and followed to the interface along any field there. The spin–orbit shifts of GeSb₂Te₄ are HSE06's own, on that build. They're how far the whole zone's edges move, against the mean potential, when the coupling is turned on.", "check_against_measurements": {"summary": "The barriers were compared with published measurements on 249 pairs, whatever face was measured and with a pair's two barriers related by its measured gap, and were 0.45 eV off for electrons and 0.53 for holes (root mean square), with the largest misses on wide gaps. Their differences between two substrates under one metal beat predicting none, though for electrons only narrowly without the gaps of over 5 eV, but those between two metals on one substrate didn't: they were 0.44 eV off against 0.38, though 70% of those measured at 0.2 eV or more had the right sign. The works were compared with those of 62 pairs, mostly from liquid drops on ceramics or glass and then raised by 28% (the median by which the solid metals' calculated surface energies exceed their liquids' measured surface tensions), and were 0.76 J/m² too high on average, most of all on nitrides, SiC and diamond, and their differences were worse than predicting none (1.04 against 0.54 J/m²). The dipole is unchecked. Where two metals' barriers were calculated to differ by 0.65 eV or more, the measured difference was typically a third of that, so a ranking of metals is the calculation's, and may not hold in real contacts. The 25 electron barriers that were calculated at 0.6 eV or less, with 1.5 eV or more for holes, were 0.5 eV too low on average. About a fifth of the library was added after this comparison: most of its magnets, ordered alloys and semimetals, every crystal of over 24 atoms, and those with Pr, Nd or a noble gas. Eleven electron barriers with those metals, seven of them Cr's, were then 0.77 eV off, or 0.43 without Cr on BN, which was 2.2 eV too low. Three more were stopped unfinished.", "properties": {"electron barrier": {"bar": "missed, with an error in a change of substrate of 0.63 eV, against a bar of 0.40 and 1.31 for predicting no change", "least_change_taken_as_resolved": "0.65 eV"}, "hole barrier": {"bar": "missed, with an error in a change of substrate of 0.80 eV, against a bar of 0.40 and 1.71 for predicting no change", "least_change_taken_as_resolved": "0.8 eV"}}, "failed": {"a barrier's change between two metals on one substrate": "an error of 0.44 eV, against a bar of 0.40 and 0.38 for predicting no change", "work of separation": "an error in a change of 1.04 J/m², against a bar of 0.45 and 0.54 for predicting no change"}}, "known_limit": "Against measurements of liquid metals on crystals with a gap, this method's works of separation did worse than predicting no change. They are those of ideal, clean faces, and can be many times the measured ones, above all on diamond, SiC and nitrides. Our DFT code often warns that a k-mesh, which is shifted off Γ, lacks the crystal's symmetry. For 107 bulk crystals with that warning, the HSE06 gaps were within 0.1 eV of VASP's. Its effect on the slabs is untested.", "warnings": ["The 4f electrons of Nd are held in the core, as for a trivalent atom, by pslibrary's PAW files with an added f projector that was set by agreement with VASP.", "GeSb₂Te₄ is a small ordered cell, which stands for a crystal whose mixed atoms are usually disordered. Its gap and band edges may differ from a random one's by a few tenths of an eV.", "Nothing tests how far the two crystals would react in time, or whether this interface could be grown. Other faces, endings or oxygen contents can give very different values."], "caution": "Some of these results are doubtful; see the notes after them.", "substrate": {"formula": "GeSb2Te4", "space_group": "R-3m", "lattice_lengths_A": [4.26, 4.26, 41.25], "face": "(0001)", "cells_in_the_ending": 1, "outer_planes_before_relaxing": "Te, Sb at 1.7 Å", "on_the_relaxed_bare_face": "each element's outermost atom lies at a depth of 0.0 Å for Te, 1.7 Å for Sb and 5.4 Å for Ge", "hse06_gap_eV": 0.12, "r2scan_rvv10_gap_without_spin_orbit_coupling_eV": 0.31, "spin_orbit_coupling_included": true, "bare_ionisation_energy_eV": 4.57, "bare_electron_affinity_eV": 4.44}, "film": {"formula": "Nd", "space_group": "P6_3/mmc", "lattice_lengths_A": [3.691, 3.691, 11.843], "face": "(0001)", "cells_in_the_ending": 1, "outer_planes_before_relaxing": "Nd, Nd at 3.0 Å", "note": "The lattice lengths are the unstrained crystal's, and the bare levels the strained film's.", "bare_work_function_eV": 3.36}, "fit": "4 cells of Nd(0001) on 3 of GeSb₂Te₄(0001), with [2-1-10] along [10-10], in 47.1 Å² and 58 atoms; the film is strained by +0.0% and +0.0% in the plane and −0.2% along its normal", "values": {"electron_barrier_eV": 0.03, "hole_barrier_eV": 0.09, "work_of_separation_J_per_m2": 1.93, "shortest_distance_across_A": 2.93, "interface_dipole_eV": -1.12}, "standard_errors": {}, "definitions": {"electron_barrier_eV": "The substrate's conduction edge less the Fermi level.", "hole_barrier_eV": "The Fermi level less the substrate's valence edge.", "work_of_separation_J_per_m2": "The energy to part the interface into two relaxed slabs, with the film still strained.", "shortest_distance_across_A": "The shortest distance between an atom of the substrate and one of the film.", "interface_dipole_eV": "How far joining raises the film's levels against the substrate's, from where a common vacuum level puts them."}, "search": ["the learned potential PET-MAD, with D3's dispersion, relaxed 32 placings, and has a work of separation of 1.95 J/m² for this one", "GeSb₂Te₄ ends, before relaxing and in one cell of its face, in Te, Sb at 1.7 Å", "Nd ends, before relaxing and in one cell of its face, in Nd, Nd at 3.0 Å", "the potential has no spin, and was given La in place of Nd"], "other_endings": [], "bonding": "shortest distance across 2.93 Å (Nd–Te, the film's atom first); contacts within 1.17 times their covalent radii and 0.7 Å of both atoms' shortest: Nd–Te 21.2 per nm² at 2.93–3.45 Å", "structure": {"cell_A": [[0.0, 7.378, 0.0], [-6.39, -3.689, 0.0], [0.0, 0.0, 50.4]], "symbols": "Te Sb Te Ge Te Sb Te Te Sb Te Ge Te Sb Te Te Sb Te Ge Te Sb Te Te Sb Te Ge Te Sb Te Te Sb Te Ge Te Sb Te Te Sb Te Ge Te Sb Te Nd Nd Nd Nd Nd Nd Nd Nd Nd Nd Nd Nd Nd Nd Nd Nd", "substrate_atoms": 42, "positions_from_the_learned_potential_A": [[-4.26, 2.46, 6.84], [-2.12, 1.23, 8.54], [-4.26, 0.0, 10.55], [-4.26, 2.46, 12.21], [-2.13, 1.23, 13.9], [-2.13, 3.69, 15.91], [-4.26, 2.46, 17.61], [-2.13, 1.23, 20.56], [-4.26, 0.0, 22.26], [-4.26, 2.46, 24.27], [-2.13, 1.23, 25.96], [-2.17, 3.71, 27.78], [-4.41, 2.66, 29.53], [-2.4, 1.28, 31.74], [-6.39, -1.23, 6.84], [-4.25, 4.92, 8.54], [-6.39, -3.69, 10.55], [-6.39, -1.23, 12.21], [-4.26, 4.92, 13.9], [-4.26, -0.0, 15.91], [-6.39, -1.23, 17.61], [-4.26, -2.46, 20.56], [-6.39, -3.69, 22.26], [-6.39, -1.23, 24.27], [-4.26, -2.46, 25.96], [-4.22, -0.05, 27.55], [-5.07, -2.05, 30.4], [-4.1, 4.84, 33.07], [-2.13, 6.15, 6.84], [-6.38, 1.23, 8.54], [-2.13, 3.69, 10.55], [-2.13, 6.15, 12.21], [-0.0, 4.92, 13.9], [-0.0, 7.38, 15.91], [-2.13, 6.15, 17.61], [-0.0, 4.92, 20.56], [-2.13, 3.69, 22.26], [-2.13, -1.23, 24.27], [-0.0, 4.92, 25.96], [-6.32, 3.7, 27.57], [-2.45, -1.23, 29.52], [-0.17, 5.09, 31.69], [-0.39, 4.93, 43.56], [-1.44, 3.1, 40.74], [-5.92, -0.21, 37.75], [-1.34, 3.25, 34.03], [-0.39, 1.24, 43.56], [-1.44, -0.59, 40.74], [-5.94, 3.14, 37.77], [-1.48, -0.59, 34.14], [-3.58, 3.09, 43.56], [-4.63, 1.25, 40.74], [-2.6, 1.41, 37.1], [-4.57, 1.53, 34.17], [-3.58, -0.6, 43.56], [-4.63, -2.44, 40.74], [-2.44, 5.11, 37.74], [-4.8, -2.22, 35.98]], "relaxed_positions_A": [[-4.26, 2.46, 6.84], [-2.12, 1.23, 8.54], [-4.26, 0.0, 10.55], [-4.26, 2.46, 12.21], [-2.13, 1.23, 13.9], [-2.13, 3.69, 15.91], [-4.26, 2.46, 17.61], [-2.13, 1.23, 20.56], [-4.26, 0.0, 22.26], [-4.26, 2.46, 24.27], [-2.13, 1.23, 25.96], [-2.15, 3.71, 27.8], [-4.46, 2.7, 29.55], [-2.49, 1.25, 31.76], [-6.39, -1.23, 6.84], [-4.25, 4.92, 8.54], [-6.39, -3.69, 10.55], [-6.39, -1.23, 12.21], [-4.26, 4.92, 13.9], [-4.26, 0.0, 15.91], [-6.39, -1.23, 17.61], [-4.26, -2.46, 20.56], [-6.39, -3.69, 22.26], [-6.39, -1.23, 24.27], [-4.26, -2.46, 25.96], [-4.23, 0.0, 27.53], [-5.08, -2.0, 30.42], [-4.08, 4.9, 33.08], [-2.13, 6.15, 6.84], [-6.38, 1.23, 8.54], [-2.13, 3.69, 10.55], [-2.13, 6.15, 12.21], [0.0, 4.92, 13.9], [0.0, 7.38, 15.91], [-2.13, 6.15, 17.61], [0.0, 4.92, 20.56], [-2.13, 3.69, 22.26], [-2.13, -1.23, 24.27], [0.0, 4.92, 25.96], [-6.37, 3.66, 27.55], [-2.47, -1.2, 29.5], [-0.17, 5.23, 31.75], [-0.58, 5.26, 43.35], [-1.63, 3.42, 40.53], [-6.06, 0.01, 37.55], [-1.46, 3.29, 33.88], [-0.58, 1.57, 43.35], [-1.63, -0.26, 40.53], [-6.06, 3.24, 37.68], [-1.66, -0.51, 34.2], [-3.78, 3.42, 43.35], [-4.82, 1.58, 40.53], [-2.64, 1.6, 37.17], [-4.66, 1.7, 34.21], [-3.78, -0.27, 43.35], [-4.82, -2.11, 40.53], [-2.58, 5.27, 37.58], [-5.04, -2.12, 35.83]], "largest_force_eV_per_A": 0.065}, "notes_on_the_results": {"warnings": ["Spin–orbit coupling may close or invert GeSb₂Te₄'s gap, so its edges may be out by a few tenths of an eV.", "The joined cell has rearranged, moving an atom of Te in GeSb₂Te₄ by 1.7 Å and an atom of Nd in Nd by 1.5 Å, and another search could end elsewhere.", "The crystals have begun to react or mix, and the values include that. These atoms have lost at least half of their shortest bonds to their own crystal, and are bonded to the other: 1 Te of GeSb₂Te₄ (from Sb to Nd).", "In the joined cell, through much of the slab of Nd, some distances between neighbours have changed by about 0.4 Å beyond any strain, so it may no longer have the structure that is named.", "The comparison with measurements had no search of the whole zone, and took every spin–orbit shift from r²SCAN, so it doesn't test how the edges of GeSb₂Te₄ are found here."]}, "run_times": ["structure search with the learned potential PET-MAD and D3 (58 atoms): 105 s on 16 vCPUs (AMD EPYC).", "r²SCAN+rVV10 potentials and edges of a bulk crystal in our DFT code (7 atoms): 18 s on 16 vCPUs (Intel Xeon).", "HSE06 band edges of a bulk crystal in our DFT code (7 atoms): 31 s on 16 vCPUs (AMD EPYC).", "r²SCAN+rVV10 relaxation of a slab in our DFT code, 2 runs (42 to 58 atoms): 52 to 655 s each on 16 vCPUs (AMD EPYC).", "r²SCAN+rVV10 single point of a slab in our DFT code, 2 runs (42 to 58 atoms): 69 to 277 s each on 16 vCPUs (AMD EPYC).", "r²SCAN+rVV10 relaxation of a slab in our DFT code (16 atoms): 331 s on 16 vCPUs (Intel Xeon).", "r²SCAN+rVV10 single point of a slab in our DFT code (16 atoms): 51 s on 16 vCPUs (AMD EPYC).", "HSE06 band edges of GeSb₂Te₄, at listed points and over the zone, in our DFT code (7 atoms): 35 s on 16 vCPUs (Intel Xeon).", "HSE06 band edges of GeSb₂Te₄ over the zone, without and with spin–orbit coupling, each started from r²SCAN, in our DFT code (7 atoms): 131 s on 16 vCPUs (Intel Xeon)."]}